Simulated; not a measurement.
{"material": "P4/nmm HfSiS(001) on I4/mmm Na₃PaF₈(001)", "family": "metals on semiconductors and insulators", "design": {"substrate": "Na3PaF8", "film": "HfSiS", "fit": 1}, "method": "One abrupt interface between two stoichiometric slabs in vacuum, at 0 K, with the film strained to the substrate. Indices are on the axes of each space group's standard setting. Each crystal was relaxed beforehand in r²SCAN+rVV10 in VASP. The learned potential PET-MAD ranked its faces and endings, and with D3 chose the arrangement, and but for magnetic metals and some other magnets set the film's thinning and inner displacements and each slab's far face, which DFT holds as they are. r²SCAN+rVV10 in our DFT code (PAW, 480 eV, dipole correction) relaxed up to 6 Å on each side of the interface, and the same atoms of each slab alone, for up to three pairs of endings. The values are those of the pair with the highest work of separation less the cost of its two cuts, which is the potential's less what the bare slabs gain in DFT. Band edges are those of the unstrained bulk crystals in HSE06, plus any spin–orbit shift from r²SCAN in VASP, lined up by the atoms' potentials in each slab's middle, and followed to the interface along any field there.", "check_against_measurements": {"summary": "The barriers were compared with published measurements on 249 pairs, whatever face was measured and with a pair's two barriers related by its measured gap, and were 0.45 eV off for electrons and 0.53 for holes (root mean square), with the largest misses on wide gaps. Their differences between two substrates under one metal beat predicting none, though for electrons only narrowly without the gaps of over 5 eV, but those between two metals on one substrate didn't: they were 0.44 eV off against 0.38, though 70% of those measured at 0.2 eV or more had the right sign. The works were compared with those of 62 pairs, mostly from liquid drops on ceramics or glass and then raised by 28% (the median by which the solid metals' calculated surface energies exceed their liquids' measured surface tensions), and were 0.76 J/m² too high on average, most of all on nitrides, SiC and diamond, and their differences were worse than predicting none (1.04 against 0.54 J/m²). The dipole is unchecked. Where two metals' barriers were calculated to differ by 0.65 eV or more, the measured difference was typically a third of that, so a ranking of metals is the calculation's, and may not hold in real contacts. The 25 electron barriers that were calculated at 0.6 eV or less, with 1.5 eV or more for holes, were 0.5 eV too low on average. About a fifth of the library was added after this comparison: most of its magnets, ordered alloys and semimetals, every crystal of over 24 atoms, and those with Pr, Nd or a noble gas. Eleven electron barriers with those metals, seven of them Cr's, were then 0.77 eV off, or 0.43 without Cr on BN, which was 2.2 eV too low. Three more were stopped unfinished.", "properties": {"electron barrier": {"bar": "missed, with an error in a change of substrate of 0.63 eV, against a bar of 0.40 and 1.31 for predicting no change", "least_change_taken_as_resolved": "0.65 eV"}, "hole barrier": {"bar": "missed, with an error in a change of substrate of 0.80 eV, against a bar of 0.40 and 1.71 for predicting no change", "least_change_taken_as_resolved": "0.8 eV"}}, "failed": {"a barrier's change between two metals on one substrate": "an error of 0.44 eV, against a bar of 0.40 and 0.38 for predicting no change", "work of separation": "an error in a change of 1.04 J/m², against a bar of 0.45 and 0.54 for predicting no change"}}, "known_limit": "Against measurements of liquid metals on crystals with a gap, this method's works of separation did worse than predicting no change. They are those of ideal, clean faces, and can be many times the measured ones, above all on diamond, SiC and nitrides.", "warnings": ["Nothing tests how far the two crystals would react in time, or whether this interface could be grown. Other faces, endings or oxygen contents can give very different values."], "caution": "Some of these results are doubtful; see the notes after them.", "substrate": {"formula": "Na3PaF8", "space_group": "I4/mmm", "lattice_lengths_A": [5.366, 5.366, 10.707], "face": "(001)", "cells_in_the_ending": 1, "outer_planes_before_relaxing": "Na, F₄ at 1.4 Å, NaPa at 2.7 Å (the cut goes through a plane of Na₂, and leaves it partly filled, with Na)", "on_the_relaxed_bare_face": "each element's outermost atom lies at a depth of 0.0 Å for Na, 1.0 Å for F and 2.3 Å for Pa", "hse06_gap_eV": 6.31, "r2scan_rvv10_gap_without_spin_orbit_coupling_eV": 4.95, "spin_orbit_coupling_included": true, "bare_ionisation_energy_eV": 7.41, "bare_electron_affinity_eV": 1.1}, "film": {"formula": "HfSiS", "space_group": "P4/nmm", "lattice_lengths_A": [3.515, 3.515, 7.999], "face": "(001)", "cells_in_the_ending": 1, "outer_planes_before_relaxing": "S, Hf at 0.9 Å", "on_the_relaxed_bare_face": "each element's outermost atom lies at a depth of 0.0 Å for S, 1.0 Å for Hf and 3.2 Å for Si", "note": "The lattice lengths are the unstrained crystal's, and the bare levels the strained film's.", "bare_work_function_eV": 4.69}, "fit": "5 cells of HfSiS(001) on 2 of Na₃PaF₈(001), with [2-10] along [110], in 57.6 Å² and 156 atoms; the film is strained by −3.5% and −3.5% in the plane and +4.0% along its normal", "values": {"electron_barrier_eV": 3.21, "hole_barrier_eV": 3.09, "work_of_separation_J_per_m2": 0.23, "shortest_distance_across_A": 2.95, "interface_dipole_eV": 0.38}, "standard_errors": {}, "definitions": {"electron_barrier_eV": "The substrate's conduction edge less the Fermi level.", "hole_barrier_eV": "The Fermi level less the substrate's valence edge.", "work_of_separation_J_per_m2": "The energy to part the interface into two relaxed slabs, with the film still strained.", "shortest_distance_across_A": "The shortest distance between an atom of the substrate and one of the film.", "interface_dipole_eV": "How far joining raises the film's levels against the substrate's, from where a common vacuum level puts them."}, "search": ["the learned potential PET-MAD, with D3's dispersion, relaxed 32 placings, and has a work of separation of 0.28 J/m² for this one", "Na₃PaF₈ ends, before relaxing and in one cell of its face, in Na, F₄ at 1.4 Å, NaPa at 2.7 Å (the cut goes through a plane of Na₂, and leaves it partly filled, with Na)", "HfSiS ends, before relaxing and in one cell of its face, in S, Hf at 0.9 Å"], "other_endings": [], "bonding": "shortest distance across 2.95 Å (S–Na, the film's atom first); contacts within 1.17 times their covalent radii and 0.7 Å of both atoms' shortest: S–Na 6.9 per nm² at 2.95–3.00 Å", "structure": {"cell_A": [[5.366, 5.366, 0.0], [-5.366, 5.366, 0.0], [0.0, 0.0, 51.2]], "symbols": "Na F F F F Na Pa F F F F Na Na F F F F Na Pa F F F F Na Na F F F F Na Pa F F F F Na Na F F F F Na Pa F F F F Na Na F F F F Na Pa F F F F Na Na F F F F Na Pa F F F F Na Na F F F F Na Pa F F F F Na Na F F F F Na Pa F F F F Na S Hf Si Si Hf S S Hf Si Si Hf S S Hf Si Si Hf S S Hf Si Si Hf S S Hf Si Si Hf S S Hf Si Si Hf S S Hf Si Si Hf S S Hf Si Si Hf S S Hf Si Si Hf S S Hf Si Si Hf S", "substrate_atoms": 96, "positions_from_the_learned_potential_A": [[-0.01, 2.68, 6.7], [4.08, 4.09, 7.71], [1.28, 4.08, 7.71], [1.28, 1.29, 7.71], [-1.28, 6.65, 7.71], [-2.68, 8.05, 9.04], [-0.0, 0.0, 9.0], [-4.08, 6.64, 10.29], [-1.27, 6.66, 10.29], [4.08, 4.09, 10.29], [1.27, 4.08, 10.29], [-2.68, 5.36, 11.72], [0.0, 2.68, 11.73], [1.41, 1.41, 13.14], [-1.41, 6.78, 13.14], [3.96, 3.96, 13.14], [1.41, 3.96, 13.14], [0.0, 0.0, 14.42], [2.68, 2.68, 14.42], [3.96, 3.96, 15.69], [1.41, 3.96, 15.69], [1.41, 1.41, 15.69], [-1.41, 6.78, 15.69], [0.0, 2.68, 17.09], [-2.68, 5.37, 17.09], [4.09, 4.09, 18.5], [1.27, 4.09, 18.5], [1.27, 1.27, 18.5], [-1.27, 6.64, 18.5], [2.68, 2.68, 19.77], [0.0, 0.0, 19.77], [1.27, 1.27, 21.04], [-1.27, 6.64, 21.04], [4.09, 4.09, 21.04], [1.27, 4.09, 21.04], [-2.68, 5.36, 22.49], [0.0, 2.68, 22.5], [-3.93, 6.79, 23.87], [-1.38, 6.76, 23.95], [-1.4, 9.31, 23.88], [1.41, 3.98, 23.92], [0.01, 0.01, 25.16], [-2.67, 8.06, 25.21], [3.98, 4.0, 26.46], [1.41, 3.94, 26.5], [-3.96, 6.74, 26.43], [-1.41, 6.81, 26.54], [2.7, 5.37, 27.49], [-0.01, 8.05, 6.7], [-1.28, 4.09, 7.71], [1.28, 9.45, 7.71], [1.28, 6.65, 7.71], [-1.28, 1.29, 7.71], [-2.68, 2.68, 9.04], [-0.0, 5.37, 9.0], [1.29, 6.64, 10.29], [-1.27, 1.29, 10.29], [-1.28, 4.09, 10.29], [1.27, 9.44, 10.29], [2.68, 5.36, 11.72], [0.0, 8.05, 11.73], [1.41, 6.78, 13.14], [-1.41, 1.41, 13.14], [-1.41, 3.96, 13.14], [-3.96, 3.96, 13.14], [0.0, 5.37, 14.42], [-2.68, 2.68, 14.42], [-1.41, 3.96, 15.69], [-3.96, 3.96, 15.69], [1.41, 6.78, 15.69], [-1.41, 1.41, 15.69], [0.0, 8.05, 17.09], [2.68, 5.37, 17.09], [-1.27, 4.09, 18.5], [-4.09, 4.09, 18.5], [1.27, 6.64, 18.5], [-1.27, 1.27, 18.5], [-2.68, 2.68, 19.77], [0.0, 5.37, 19.77], [1.27, 6.64, 21.04], [-1.27, 1.27, 21.04], [-1.27, 4.09, 21.04], [-4.09, 4.09, 21.04], [2.68, 5.36, 22.48], [-0.0, 8.05, 22.49], [1.39, 6.77, 23.89], [3.94, 6.75, 23.89], [-1.43, 3.94, 23.86], [1.38, 9.33, 23.91], [0.0, 5.35, 25.18], [2.66, 8.04, 25.19], [-1.41, 3.98, 26.42], [1.4, 9.3, 26.5], [1.4, 6.74, 26.47], [-1.4, 1.41, 26.44], [-2.68, 5.36, 27.48], [0.08, 2.7, 44.5], [2.22, 3.77, 43.46], [0.61, 4.31, 41.33], [1.69, 2.16, 41.33], [0.08, 2.7, 39.18], [2.22, 3.77, 38.21], [0.08, 2.7, 36.15], [2.22, 3.77, 35.18], [0.61, 4.31, 33.03], [1.69, 2.16, 33.03], [0.08, 2.7, 30.89], [2.22, 3.78, 29.88], [-2.07, 6.99, 44.5], [0.08, 8.06, 43.46], [-1.53, 8.6, 41.33], [-0.46, 6.45, 41.33], [-2.07, 6.99, 39.18], [0.08, 8.06, 38.21], [-2.07, 6.99, 36.15], [0.08, 8.06, 35.18], [-1.53, 8.6, 33.04], [-0.46, 6.45, 33.04], [-2.06, 7.0, 30.9], [0.08, 8.06, 29.86], [4.37, 4.84, 44.5], [-4.22, 5.92, 43.46], [-0.46, 1.09, 41.33], [0.61, 9.67, 41.33], [4.37, 4.84, 39.18], [-4.21, 5.92, 38.21], [4.37, 4.84, 36.15], [-4.22, 5.92, 35.18], [-0.46, 1.09, 33.03], [0.61, 9.67, 33.04], [4.37, 4.83, 30.91], [-4.21, 5.92, 29.87], [-3.14, 3.77, 44.5], [-1.0, 4.84, 43.46], [-2.61, 5.38, 41.33], [-1.53, 3.23, 41.33], [-3.14, 3.77, 39.18], [-1.0, 4.84, 38.21], [-3.14, 3.77, 36.15], [-1.0, 4.84, 35.18], [-2.61, 5.38, 33.04], [-1.54, 3.23, 33.03], [-3.15, 3.76, 30.91], [-1.0, 4.84, 29.87], [1.15, 5.92, 44.5], [3.3, 6.99, 43.46], [1.69, 7.53, 41.33], [2.76, 5.38, 41.33], [1.15, 5.92, 39.18], [3.3, 6.99, 38.21], [1.15, 5.92, 36.15], [3.3, 6.99, 35.18], [1.68, 7.52, 33.04], [2.76, 5.38, 33.04], [1.14, 5.93, 30.91], [3.3, 6.98, 29.87]], "relaxed_positions_A": [[-0.01, 2.68, 6.7], [4.08, 4.09, 7.71], [1.28, 4.08, 7.71], [1.28, 1.29, 7.71], [-1.28, 6.65, 7.71], [-2.68, 8.05, 9.04], [-0.0, 0.0, 9.0], [-4.08, 6.64, 10.29], [-1.27, 6.66, 10.29], [4.08, 4.09, 10.29], [1.27, 4.08, 10.29], [-2.68, 5.36, 11.72], [0.0, 2.68, 11.73], [1.41, 1.41, 13.14], [-1.41, 6.78, 13.14], [3.96, 3.96, 13.14], [1.41, 3.96, 13.14], [0.0, 0.0, 14.42], [2.68, 2.68, 14.42], [3.96, 3.96, 15.69], [1.41, 3.96, 15.69], [1.41, 1.41, 15.69], [-1.41, 6.78, 15.69], [0.0, 2.68, 17.09], [-2.68, 5.37, 17.09], [4.09, 4.09, 18.5], [1.27, 4.09, 18.5], [1.27, 1.27, 18.5], [-1.27, 6.64, 18.5], [2.68, 2.68, 19.77], [0.0, 0.0, 19.77], [1.27, 1.27, 21.04], [-1.27, 6.64, 21.04], [4.09, 4.09, 21.04], [1.27, 4.09, 21.04], [-2.68, 5.37, 22.46], [0.0, 2.68, 22.46], [-3.94, 6.78, 23.87], [-1.4, 6.76, 23.9], [-1.41, 9.31, 23.87], [1.42, 3.96, 23.88], [0.01, 0.0, 25.15], [-2.68, 8.05, 25.16], [3.96, 3.97, 26.42], [1.42, 3.95, 26.43], [-3.95, 6.77, 26.41], [-1.41, 6.8, 26.46], [2.7, 5.37, 27.42], [-0.01, 8.05, 6.7], [-1.28, 4.09, 7.71], [1.28, 9.45, 7.71], [1.28, 6.65, 7.71], [-1.28, 1.29, 7.71], [-2.68, 2.68, 9.04], [-0.0, 5.37, 9.0], [1.29, 6.64, 10.29], [-1.27, 1.29, 10.29], [-1.28, 4.09, 10.29], [1.27, 9.44, 10.29], [2.68, 5.36, 11.72], [0.0, 8.05, 11.73], [1.41, 6.78, 13.14], [-1.41, 1.41, 13.14], [-1.41, 3.96, 13.14], [-3.96, 3.96, 13.14], [0.0, 5.37, 14.42], [-2.68, 2.68, 14.42], [-1.41, 3.96, 15.69], [-3.96, 3.96, 15.69], [1.41, 6.78, 15.69], [-1.41, 1.41, 15.69], [0.0, 8.05, 17.09], [2.68, 5.37, 17.09], [-1.27, 4.09, 18.5], [-4.09, 4.09, 18.5], [1.27, 6.64, 18.5], [-1.27, 1.27, 18.5], [-2.68, 2.68, 19.77], [0.0, 5.37, 19.77], [1.27, 6.64, 21.04], [-1.27, 1.27, 21.04], [-1.27, 4.09, 21.04], [-4.09, 4.09, 21.04], [2.68, 5.36, 22.45], [0.0, 8.05, 22.46], [1.41, 6.78, 23.88], [3.95, 6.77, 23.88], [-1.42, 3.95, 23.87], [1.41, 9.33, 23.9], [0.0, 5.36, 25.16], [2.68, 8.04, 25.15], [-1.41, 3.96, 26.41], [1.42, 9.3, 26.45], [1.42, 6.76, 26.43], [-1.4, 1.42, 26.42], [-2.68, 5.37, 27.41], [0.07, 2.7, 44.54], [2.21, 3.77, 43.5], [0.6, 4.31, 41.37], [1.68, 2.16, 41.37], [0.07, 2.69, 39.22], [2.22, 3.77, 38.26], [0.07, 2.7, 36.19], [2.21, 3.77, 35.23], [0.6, 4.3, 33.06], [1.68, 2.16, 33.06], [0.07, 2.69, 30.89], [2.22, 3.77, 29.86], [-2.08, 6.99, 44.54], [0.07, 8.06, 43.5], [-1.54, 8.6, 41.37], [-0.47, 6.45, 41.37], [-2.08, 6.99, 39.22], [0.07, 8.06, 38.26], [-2.08, 6.99, 36.19], [0.07, 8.06, 35.23], [-1.54, 8.6, 33.07], [-0.47, 6.45, 33.07], [-2.07, 6.99, 30.91], [0.07, 8.06, 29.85], [4.36, 4.84, 44.54], [-4.22, 5.92, 43.5], [-0.47, 1.09, 41.37], [0.6, 9.67, 41.37], [4.36, 4.84, 39.22], [-4.22, 5.91, 38.26], [4.36, 4.84, 36.19], [-4.22, 5.91, 35.23], [-0.47, 1.09, 33.06], [0.6, 9.67, 33.07], [4.37, 4.83, 30.91], [-4.22, 5.91, 29.86], [-3.15, 3.77, 44.54], [-1.0, 4.84, 43.5], [-2.62, 5.38, 41.37], [-1.54, 3.23, 41.37], [-3.15, 3.77, 39.22], [-1.0, 4.84, 38.26], [-3.15, 3.77, 36.19], [-1.01, 4.84, 35.23], [-2.62, 5.38, 33.06], [-1.54, 3.23, 33.06], [-3.16, 3.76, 30.91], [-1.01, 4.84, 29.86], [1.14, 5.91, 44.54], [3.29, 6.99, 43.5], [1.68, 7.52, 41.37], [2.75, 5.38, 41.37], [1.14, 5.91, 39.22], [3.29, 6.99, 38.26], [1.14, 5.91, 36.19], [3.29, 6.99, 35.23], [1.68, 7.52, 33.07], [2.75, 5.38, 33.06], [1.13, 5.92, 30.91], [3.28, 6.98, 29.86]], "largest_force_eV_per_A": 0.021}, "notes_on_the_results": {"warnings": ["Na₃PaF₈'s bare levels, and so the dipole, are those of its partly filled plane, and may be far from a real surface's. So may the line-up, where the crystals hardly bond.", "HfSiS has few states at its Fermi level, which its faces, strain or doping can therefore move, and it's calculated without spin–orbit coupling."]}, "run_times": ["structure search with the learned potential PET-MAD and D3 (156 atoms): 225 s on 16 vCPUs (Intel Xeon).", "r²SCAN+rVV10 potentials and edges of a bulk crystal in our DFT code (12 atoms): 8 s on 16 vCPUs (Intel Xeon).", "HSE06 band edges of a bulk crystal in our DFT code (12 atoms): 41 s on 16 vCPUs (AMD EPYC).", "r²SCAN+rVV10 relaxation of a slab in our DFT code, 2 runs (96 to 156 atoms): 198 to 2,253 s each on 16 vCPUs (AMD EPYC, Intel Xeon).", "r²SCAN+rVV10 single point of a slab in our DFT code, 2 runs (96 to 156 atoms): 244 to 4,420 s each on 60 vCPUs (AMD EPYC, Intel Xeon).", "r²SCAN+rVV10 relaxation of a slab in our DFT code (60 atoms): 31 s on 16 vCPUs (AMD EPYC).", "r²SCAN+rVV10 single point of a slab in our DFT code (60 atoms): 145 s on 16 vCPUs (AMD EPYC)."]}